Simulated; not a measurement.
{"reaction": "SiF2(CH3)(N(CH3)2) + HF → SiF3N(CH3)2 + CH4", "what": "Protolysis in the gas: the F of HF takes the place of CH3 on Si, and that leaves with its H.", "about": "One reaction of two uncharged molecules in the gas. The first is a precursor for atomic layer or chemical vapour deposition, a fragment of one or the product of its earlier exchanges, and the other a co-reactant, etchant, by-product or radical that it may meet. Such reactions run where doses overlap, and are only analogues of those on a surface. The reaction was listed by rule, so the same pair may react faster in another way, and its molecules may never have been made. Each is taken as a monomer, though some, such as BH3 and many of Al's, dimerise. Formulas show which atoms are joined, and no multiple bonds.", "method": {"program": "PySCF 2.15.1, in Gaussian basis sets with density fitting. Elements beyond Kr have scalar-relativistic core potentials, and lighter ones no relativity.", "search": "The learned potential OrbMol-v2 searched each molecule's shapes, conformers and spins. It sought the path from random guesses with the bonds half made, and by drawing the free molecules together, and followed each saddle down on both sides. Isomers of one complex are taken to interconvert freely.", "structures": "The lowest few forms of each molecule and the lowest path's saddles were relaxed in ωB97X-D3(BJ), in def2-TZVP with def2-SVP on C and H. So were that path's intermediates, and the reactants' complex and the deepest one where the potential binds them by over 34 kJ/mol, in one whole spin. That functional also gave the harmonic vibrations (by finite differences), the dipoles, the Mayer bond orders and the Hirshfeld charges, whose free atoms are spherical, spin-restricted Hartree–Fock ones.", "energies": "Single points on those structures in def2-TZVPD, with no counterpoise correction. ωB97M-V is the main method, and each molecule has the spin that is lowest in it. Open shells are unrestricted, and so is a singlet saddle, pair's complex or molecule with a partly filled d shell, where ωB97X-D3(BJ) finds that lower. Those states were tested for stability only in that functional, from which the others start. The d⁰ molecules of Cr, Ru and Os were tested too, unless a doubt says otherwise, but are taken as open shells only where all four functionals prefer that by 8 kJ/mol or more, since exact exchange favours it. Other singlet molecules are restricted and untested. r²SCAN has no exact exchange, and usually puts barriers too low. Spin–orbit coupling is left out, but for the levels of free O, OH and halogen atoms, which are from separate first-order PBE0 runs in our DFT code.", "CCSD(T)": "On restricted Hartree–Fock orbitals with a frozen core, in def2-TZVPP, plus MP2's change on going to def2-QZVPP. It isn't extrapolated to a complete basis. Transition metals' outer s and p shells, and the d shells of Ga to Br and In to I, are correlated in these valence bases with no counterpoise correction, which overbinds their saddles and complexes (by up to 26 kJ/mol, or 39%, in a few tests in MP2).", "thermal_terms": "Ideal gases at 1 bar, of rigid rotors with unscaled harmonic vibrations, each in one conformer. The entropy of modes under about 100 cm⁻¹ is damped by Grimme's formula. All the methods share these terms.", "rates": "Transition-state theory from the free reactants over each saddle, with Eckart's tunnelling. That is in series with their meeting, as hard spheres 5 Å across, and with the products' parting, by detailed balance with such a meeting (or for a single product, with its falling apart at kT/h). They're forward rates, in the limit of high pressure, with any complex in a steady state. An error of 10 kJ/mol changes one eightfold at 300 °C. The shared entropies' error can be tenfold too, and isn't in the spread."}, "known_errors": ["Against measurements on small molecules, ωB97M-V missed three of our five marks. Its reaction enthalpies are off by 7 kJ/mol on average (8%) in 27 cases with no transition metal, which passed, and by 20 (24%) in 14 with one, which missed. Its 16 rates of abstraction are off threefold on average, which passed. Its 12 other rates are off twentyfold, and their changes between like cases by 106%, which missed. The worst are its only two of transition metals: Ti(NMe2)4 with NH3 is ten million times too slow, for no known reason, and Fe(CO)4 with H2, which changes spin, 20,000 times too fast. Its 20 activation energies are off by 7 kJ/mol (42%), which missed. In that order CCSD(T), which lacks that Ti case, is off by 6%, 16%, elevenfold, eightfold and 21%. Four more cases have no calculated rate. Nearly all the rates are of silanes and germanes, and none is of Mo, W, Ru, Rh or Ir, nor of an exchange between centres, a silylation, an addition to an oxo or a transfer of O.", "In 47 random cases with a rate, most of them small, a separate search from other random starts gave one over ten times higher in 1 (2%), by 300,000 times, and over ten times lower in 2.", "DFT refines only the potential's lowest saddle for a stage, unless that fails. "], "molecules": {"SiF2(CH3)(N(CH3)2)": {"spin": "singlet", "reacting_bonds": ["Si–C 1.84 Å, order 1.15"], "charges_e": ["Si +0.52"], "dipole_D": 2.66, "symmetry_number": 1}, "HF": {"spin": "singlet", "reacting_bonds": ["H–F 0.93 Å, order 0.97"], "dipole_D": 1.9, "symmetry_number": 1}, "SiF3N(CH3)2": {"spin": "singlet", "reacting_bonds": ["Si–F 1.58 Å, order 1.15"], "charges_e": ["Si +0.60"], "dipole_D": 2.97, "symmetry_number": 2}, "CH4": {"spin": "singlet", "reacting_bonds": ["H–C 1.10 Å, order 1.00"], "dipole_D": 0.0, "symmetry_number": 12}}, "reaction_enthalpy_at_298_K_kJ_mol": {"ωB97M-V": -143.0, "PW6B95-D3(BJ)": -146.3, "PBE0-D3(BJ)": -136.1, "r²SCAN-D4": -149.8, "CCSD(T)": -146.6, "range": "13.7 kJ/mol, 9% of their mean size", "signs": "agree"}, "of_which_zero_point_kJ_mol": 4.1, "reaction_entropy_at_298_K_J_mol_K": -13.1, "ωB97M-V_reaction_free_energy_at_1_bar_kJ_mol": {"100 °C": -138.0, "200 °C": -136.4, "300 °C": -134.4, "400 °C": -132.3}, "paths": [{"whole_spin": "singlet", "tries": 176, "path": "The lowest found. A lower one may exist.", "stages": [{"saddle_between": "the reactants' complex and the products' complex, by descents on the potential, whose saddle is like this one", "imaginary_mode_cm-1": "926i", "enthalpy_over_the_free_reactants_at_298_K_kJ_mol": {"ωB97M-V": 124.9, "PW6B95-D3(BJ)": 123.4, "PBE0-D3(BJ)": 120.8, "r²SCAN-D4": 106.7, "CCSD(T)": 138.0, "range": "31.3 kJ/mol, 25% of their mean size", "signs": "agree"}, "of_which_zero_point_kJ_mol": 1.7, "entropy_at_298_K_J_mol_K": -161.2, "parting": ["Si–C 2.07 Å, order 0.72", "H–F 1.19 Å, order 0.39"], "forming": ["Si–F 1.93 Å, order 0.54", "H–C 1.34 Å, order 0.44"], "other_bonds_between_the_two": ["Si–H 1.81 Å, order 0.14"], "charge_on_the_first_reactants_atoms_e": 0.04, "structure_Å": "C 0.00 0.00 0.00; H 0.43 0.58 -0.82; H 0.03 -1.07 -0.29; H -1.06 0.29 0.11; N 0.71 0.22 1.25; C 0.09 -0.51 2.35; H 0.03 -1.58 2.10; H 0.66 -0.41 3.28; H -0.93 -0.14 2.53; Si 2.17 1.08 1.33; C 2.25 3.13 1.58; H 3.23 3.32 1.12; H 1.43 3.41 0.91; H 2.18 3.82 2.45; F 3.56 0.39 1.67; F 2.43 1.37 -0.24; F 1.97 1.31 3.24; H 2.10 2.33 2.64"}]}], "rates": {"°C": [100, 200, 300, 400], "log10_rate_constant_cm3_per_molecule_and_s": {"ωB97M-V": [-32.1, -28.3, -25.8, -24.0], "PW6B95-D3(BJ)": [-31.8, -28.1, -25.7, -23.9], "PBE0-D3(BJ)": [-31.5, -27.8, -25.4, -23.7], "r²SCAN-D4": [-29.5, -26.3, -24.1, -22.6], "CCSD(T)": [-33.9, -29.7, -27.0, -25.0], "range": [4.4, 3.4, 2.9, 2.4]}, "ωB97M-V_log10_chance_per_collision": [-22.8, -19.1, -16.6, -14.9], "ωB97M-V_limited_at_300_°C_by": "a saddle", "ωB97M-V_tunnelling_factor_at_the_highest_saddle": [1.8, 1.4, 1.3, 1.2]}, "run_times": ["search over shapes, conformers and spins, with the learned potential OrbMol-v2, 4 runs (2 to 16 atoms): 9 to 34 s each on 4 vCPUs (AMD EPYC, Intel Xeon).", "ωB97X-D3(BJ) relaxations and vibrations, and single points in four functionals, in PySCF, 2 runs (13 to 16 atoms): 467 to 903 s each on 8 vCPUs (AMD EPYC, Intel Xeon).", "ωB97X-D3(BJ) relaxations and vibrations, and single points in four functionals, in PySCF, 2 runs (2 to 5 atoms): 10 to 15 s each on 4 vCPUs (AMD EPYC).", "search for a reaction's path, with the learned potential OrbMol-v2, 2 runs (18 atoms): 298 to 629 s each on 16 vCPUs (AMD EPYC, Intel Xeon).", "ωB97X-D3(BJ) saddle search and vibrations, and single points in four functionals, in PySCF (18 atoms): 1,503 s on 8 vCPUs (AMD EPYC).", "CCSD(T) in a triple-zeta basis, and MP2 in that and a quadruple-zeta one, in PySCF (18 atoms): 1,956 s on 32 vCPUs (AMD EPYC).", "CCSD(T) in a triple-zeta basis, and MP2 in that and a quadruple-zeta one, in PySCF, 2 runs (13 to 16 atoms): 1,540 to 1,583 s each on 16 vCPUs (AMD EPYC, Intel Xeon).", "CCSD(T) in a triple-zeta basis, and MP2 in that and a quadruple-zeta one, in PySCF, 2 runs (2 to 5 atoms): 4 to 7 s each on 4 vCPUs (AMD EPYC)."]}